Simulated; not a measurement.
{"series": "Adsorption of the hydrogen halides on bare tetragonal SrTiO₃(001), TiO₂-ended", "what_changes": "the halogen", "about": "These values are gathered from the members' own records, and the series may have further members that aren't given here. A pair of members is compared in the methods that have both. The methods disagree on it if two put it in opposite orders, each by more than any stated margin, and it's otherwise too close to tell if one is within that margin. Signs are counted likewise. A percentage is null where the mean size is within the margin. Agreement between methods doesn't show that they're right.", "quantities": [{"quantity": "adsorption energy, in eV", "methods_and_checks": ["Plane-wave PAW DFT, with one adsorbate in a periodic slab's cell. A learned potential proposed the poses, r²SCAN+rVV10 relaxed the best, and the other functionals took its lowest structure, which they relaxed again on metals and left as it was elsewhere, so another form may be lower in them. Each value is for the lowest structure found in which the adsorbate stays whole, counted from the clean slab and the free adsorbate, and is negative for binding. A member that reacted in every start, or in effect in its lowest structure, is missing. Reactions weren't searched for and no barrier was calculated, so a member with no remark on a lower product may be only metastable too. Members can also differ in their cell, as each one's coverage shows, and unlike surfaces in their slab's thickness and in how fully they're ended."], "members": [{"member": "HCl", "note": "0.8 per nm²; no bond to the surface; the search also met a lower product of a reaction, at -1.91 eV in r²SCAN+rVV10; its class is unchecked against measurements", "r²SCAN+rVV10": -0.2, "rev-vdW-DF2": -0.16, "RPBE-D3": -0.2, "HSE06-D3": -0.24, "ωB97M-V": -0.2}, {"member": "HBr", "note": "0.8 per nm²; no bond to the surface; the search also met a lower product of a reaction, at -1.97 eV in r²SCAN+rVV10; its class is unchecked against measurements; its own record has a doubt. ", "r²SCAN+rVV10": -0.26, "rev-vdW-DF2": -0.21, "RPBE-D3": -0.28, "HSE06-D3": -0.34, "ωB97M-V": -0.27}], "agreement": {"margin": 0.05, "all methods": {"on_each_member's_sign": {"agree": 2, "disagree": 0}, "on_each_pair's_order": {"agree": 0, "disagree": 0, "too_close_to_tell": 1}}, "rev-vdW-DF2 against r²SCAN+rVV10": {"on_each_member's_sign": {"agree": 2, "disagree": 0}, "on_each_pair's_order": {"agree": 0, "disagree": 0, "too_close_to_tell": 1}, "mean_difference": 0.045, "mean_absolute_difference_as_percent_of_the_mean_size": 19.6, "mean_absolute_difference_in_changes_between_members_as_percent_of_their_mean_size": 16.7}, "RPBE-D3 against r²SCAN+rVV10": {"on_each_member's_sign": {"agree": 2, "disagree": 0}, "on_each_pair's_order": {"agree": 1, "disagree": 0}, "mean_difference": -0.01, "mean_absolute_difference_as_percent_of_the_mean_size": 4.3, "mean_absolute_difference_in_changes_between_members_as_percent_of_their_mean_size": 33.3}, "HSE06-D3 against r²SCAN+rVV10": {"on_each_member's_sign": {"agree": 2, "disagree": 0}, "on_each_pair's_order": {"agree": 1, "disagree": 0}, "mean_difference": -0.06, "mean_absolute_difference_as_percent_of_the_mean_size": 26.1, "mean_absolute_difference_in_changes_between_members_as_percent_of_their_mean_size": 66.7}, "ωB97M-V against r²SCAN+rVV10": {"on_each_member's_sign": {"agree": 2, "disagree": 0}, "on_each_pair's_order": {"agree": 1, "disagree": 0}, "mean_difference": -0.005, "mean_absolute_difference_as_percent_of_the_mean_size": 2.2, "mean_absolute_difference_in_changes_between_members_as_percent_of_their_mean_size": 16.7}}}]}